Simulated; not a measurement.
{"property": "how strain changes a point defect's energies", "host": "bixbyite Y2O3", "formula": "Y2O3", "defect": "Zr on a site of Y paired with an interstitial O", "symbol": "Zr_Y–O_i", "method": "Plane-wave PAW DFT, in a supercell of 160 sites with one k-point away from Γ, Gaussian smearing of 0.01 eV and no symmetry, at 0 K and without vibrations, dispersion or spin–orbit coupling. Each charge starts from its own lowest site, structure and spin, which a search of many sites, rebonded shapes and random moves had found in r²SCAN and HSE06, without strain and with an older build. HSE06 relaxed the atoms to 0.005 eV/Å without strain, and to 0.01 at each strain of the series. DD-r²SCAN and r²SCAN each moved the atoms again, without strain. Each method has its own lattice and elastic constants, and its cutoff's middle is 510 eV in HSE06, 570 eV in DD-r²SCAN and 570 eV in r²SCAN. DD-r²SCAN is a dielectric-dependent global hybrid on r²SCAN, whose 26.7% of exact exchange is the inverse of r²SCAN's optical permittivity. Each relaxed cell was searched for lower electronic states, with an open shell's net spin held. A strained one starts from the unstrained structure and magnetic order, so another form may come lower under strain. Dipoles come from the stress less the perfect supercell's, averaged over the defect's own symmetry. Charged formation energies have Kumagai and Oba's correction, with r²SCAN's static permittivity and its slope in the strain. Their dipoles take the band edge's own slope, in place of the program's estimated offset.", "known_error": "Against measurements, and as a share of their mean size, HSE06 missed the volumes of 12 dopants in Si, Ge, GaAs and diamond by 20% on average, the pressure shifts of 16 levels in Si, Ge, GaAs and InP by 19%, and the traceless dipoles of 6 defects in Si and diamond by 26%, with every clear sign right. Most of those levels' shifts are largely the band's own. No other host was checked, and so no oxide or nitride.", "definitions": "Strain and stress are positive in tension. The conventional cell's a lies along x and its b in the plane of x and y, and tensors are listed as xx, yy, zz, yz, xz and xy. The elastic dipole is minus the formation energy's slope in the strain, with the atoms' chemical potentials fixed. The relaxation volume is that energy's slope in the pressure, where 1 Å³ is 6.24 meV/GPa. It's the crystal's change of volume at a fixed number of sites. An atom's listed neighbours are only its nearest, and may leave out bonds that are over about a tenth longer. A charged defect's values depend on where its electrons go, and have the Fermi level tied to the valence band's top unless they name the conduction band. Where a strain splits either edge, dipoles and slopes take its mean, while the series takes the highest valence state and the lowest conduction one. Under biaxial strain the crystal is a film on the named plane with a free face, and under uniaxial stress a bar along the named direction with free sides, both by linear elasticity. Slopes are for the printed orientation under each equivalent plane or direction. The series takes at each sign the one that lowers the energy most, as if the defect could turn. Each charge is oriented and turned by itself, so the difference of two charges' printed slopes needn't be a level's. The values hold only for the printed form and its copies under the host's symmetry. Any form on an unlike site or along an unlike bond wasn't strained, though it can lie close in energy and have slopes of the other sign.", "notes": ["By the search it can also take the charge +2, at which it wasn't strained.", "All the methods share a supercell and k-point that needn't have the host's symmetry. Where an unpaired electron has nearly equal orbitals to choose from, that can pick one or turn the dipole.", "In HSE06 the charge -2 has a carrier that is only weakly bound, and spreads over many atoms. Its dipole's shape and axis may follow the supercell and its k-point, so those, its slopes and its series away from pure pressure are unreliable in every method."], "host_crystal": {"space_group": "Ia-3", "a_b_c_Å": {"HSE06": [10.587, 10.587, 10.587], "DD-r²SCAN": [10.566, 10.566, 10.566], "r²SCAN": [10.609, 10.609, 10.609]}, "volume_per_atom_Å3": {"HSE06": 14.83, "DD-r²SCAN": 14.75, "r²SCAN": 14.93}, "bulk_modulus_GPa": {"HSE06": 149, "DD-r²SCAN": 156, "r²SCAN": 149}, "elastic_constants_in_HSE06_GPa": {"C11": 226, "C12": 110, "C44": 76}, "band_gap_eV": {"HSE06": 5.69, "DD-r²SCAN": 6.87, "r²SCAN": 4.67}, "gap_under_pressure_meV_per_GPa": {"HSE06": 28.9, "DD-r²SCAN": 29.2, "r²SCAN": 27.2}, "dipole_to_add_per_unit_charge_for_the_conduction_band_in_HSE06_eV": [4.3, 4.3, 4.3, 0.0, 0.0, 0.0]}, "states": [{"charge": 1, "net_spin_μB": 0, "structure_in_HSE06": {"point_group_within_0.1_Å": "1", "in_words": "One Zr has 7 O at 2.11 to 2.21 Å, and lies 0.18 Å from a site of Y, which in the perfect crystal has 6 neighbours at a mean 2.28 Å. One O has 1 O at 1.44 Å, 1 Zr at 2.13 Å, 1 Y at 2.27 Å and 1 Y at 2.44 Å, and lies 0.84 Å from a site of O, which in the perfect crystal has 4 neighbours at a mean 2.28 Å. One O has 1 O at 1.44 Å, 1 Zr at 2.18 Å, 1 Y at 2.26 Å and 1 Y at 2.50 Å, and lies 0.80 Å from a site of O, which in the perfect crystal has 4 neighbours at a mean 2.28 Å.", "nearest_atoms_Å": ["O 0.22 -0.45 0.83", "Zr 0.62 0.99 -0.69", "O -0.84 -0.53 -0.14", "O 1.53 -0.63 -1.71", "O 1.97 2.11 -1.86", "O -0.75 1.64 -2.19", "O 1.93 1.67 0.86", "O -0.81 2.11 0.55", "Y -2.26 -2.28 -0.36", "Y 0.58 -2.27 2.15", "Y -1.73 0.49 1.96"]}, "Bader_charges_and_volumes_in_HSE06": "Zr +2.68 e and 10.1 Å³; O -0.75 e and 11.5 Å³; O -0.77 e and 12.2 Å³; the perfect host's O -1.49 e and 16.2 Å³; the perfect host's Y +2.23 e and 12.8 Å³", "elastic_dipole_eV": {"HSE06": [0.9, 2.3, -1.5, -3.4, 2.0, 3.7], "DD-r²SCAN": [0.7, 2.1, -1.8, -3.6, 1.9, 3.8], "r²SCAN": [0.9, 2.4, -1.5, -3.5, 1.9, 3.8]}, "relaxation_volume_Å3": {"HSE06": 0.6, "DD-r²SCAN": 0.3, "r²SCAN": 0.7}, "relaxation_volume_with_the_Fermi_level_at_the_conduction_band_Å3": {"HSE06": 5.2, "DD-r²SCAN": 5.0, "r²SCAN": 5.0}, "slopes_of_the_formation_energy": {"meV_per_%_of_biaxial_strain": {"(0 0 1)": {"HSE06": -47, "DD-r²SCAN": -46, "r²SCAN": -48}, "(0 1 0)": {"HSE06": 29, "DD-r²SCAN": 32, "r²SCAN": 30}, "(1 0 0)": {"HSE06": 1, "DD-r²SCAN": 4, "r²SCAN": 0}}, "meV_per_%_of_strain_under_uniaxial_stress": {"[1 1 0]": {"HSE06": -63, "DD-r²SCAN": -64, "r²SCAN": -65}, "[1 -1 0]": {"HSE06": 25, "DD-r²SCAN": 27, "r²SCAN": 26}, "[1 0 -1]": {"HSE06": 36, "DD-r²SCAN": 36, "r²SCAN": 34}, "[1 0 1]": {"HSE06": -13, "DD-r²SCAN": -10, "r²SCAN": -10}, "[0 1 -1]": {"HSE06": -41, "DD-r²SCAN": -42, "r²SCAN": -42}, "[0 1 1]": {"HSE06": 42, "DD-r²SCAN": 45, "r²SCAN": 42}}}}, {"charge": -1, "net_spin_μB": 0, "structure_in_HSE06": {"point_group_within_0.1_Å": "1", "in_words": "One Zr has 6 O at 2.05 to 2.29 Å and 1 O at 2.49 Å, and lies 0.30 Å from a site of Y, which in the perfect crystal has 6 neighbours at a mean 2.28 Å. One O lies between the sites, with 1 Zr at 2.05 Å and 3 Y at 2.25 to 2.28 Å.", "nearest_atoms_Å": ["O 0.67 -0.48 0.60", "Zr -0.67 0.48 -0.60", "O 0.71 -0.37 -1.98", "O 0.69 1.99 0.04", "O -1.79 -0.95 0.55", "O -1.98 1.81 0.63", "Y 2.05 0.90 1.72", "Y -0.34 -1.86 2.09", "Y 2.03 -1.83 -0.65", "O -2.00 -0.56 -2.15", "O -1.56 2.22 -2.15"]}, "Bader_charges_and_volumes_in_HSE06": "Zr +2.70 e and 10.4 Å³; O -1.39 e and 12.2 Å³", "elastic_dipole_eV": {"HSE06": [1.0, 0.6, 0.9, -2.1, 0.3, 1.8], "DD-r²SCAN": [0.7, 0.3, 0.6, -2.0, 0.2, 2.0], "r²SCAN": [0.9, 0.6, 0.8, -2.0, 0.3, 1.9]}, "relaxation_volume_Å3": {"HSE06": 0.9, "DD-r²SCAN": 0.6, "r²SCAN": 0.8}, "relaxation_volume_with_the_Fermi_level_at_the_conduction_band_Å3": {"HSE06": -3.7, "DD-r²SCAN": -4.1, "r²SCAN": -3.5}, "slopes_of_the_formation_energy": {"meV_per_%_of_biaxial_strain": {"(0 0 1)": {"HSE06": -7, "DD-r²SCAN": -5, "r²SCAN": -7}, "(0 1 0)": {"HSE06": -13, "DD-r²SCAN": -9, "r²SCAN": -12}, "(1 0 0)": {"HSE06": -6, "DD-r²SCAN": -2, "r²SCAN": -5}}, "meV_per_%_of_strain_under_uniaxial_stress": {"[1 1 0]": {"HSE06": -25, "DD-r²SCAN": -26, "r²SCAN": -26}, "[1 -1 0]": {"HSE06": 19, "DD-r²SCAN": 22, "r²SCAN": 20}, "[1 0 -1]": {"HSE06": -2, "DD-r²SCAN": -1, "r²SCAN": -1}, "[1 0 1]": {"HSE06": -9, "DD-r²SCAN": -7, "r²SCAN": -8}, "[0 1 -1]": {"HSE06": -27, "DD-r²SCAN": -24, "r²SCAN": -25}, "[0 1 1]": {"HSE06": 23, "DD-r²SCAN": 23, "r²SCAN": 21}}}}, {"charge": -2, "net_spin_μB": 1, "structure_in_HSE06": {"point_group_within_0.04_Å": "1", "in_words": "One Zr has 6 O at 2.05 to 2.25 Å and 1 O at 2.49 Å, and lies 0.30 Å from a site of Y, which in the perfect crystal has 6 neighbours at a mean 2.28 Å. One O lies between the sites, with 1 Zr at 2.05 Å and 3 Y at 2.25 to 2.28 Å.", "nearest_atoms_Å": ["O 0.67 0.48 0.61", "Zr -0.67 -0.48 -0.61", "O 0.70 -1.99 0.04", "O 0.75 0.36 -1.97", "O -1.80 0.93 0.53", "O -1.91 0.53 -2.15", "Y -0.35 1.85 2.08", "Y 2.05 -0.91 1.72", "O -1.97 -1.83 0.64", "Y 2.03 1.82 -0.65", "O -1.57 -2.23 -2.14"]}, "Bader_charges_and_volumes_in_HSE06": "Zr +2.69 e and 10.4 Å³; O -1.39 e and 12.2 Å³", "elastic_dipole_eV": {"HSE06": [4.4, 4.1, 4.7, 1.7, -0.6, -2.4], "DD-r²SCAN": [4.2, 3.9, 4.5, 1.6, -0.6, -2.5], "r²SCAN": [4.3, 4.0, 4.6, 1.6, -0.6, -2.4]}, "relaxation_volume_Å3": {"HSE06": 4.7, "DD-r²SCAN": 4.3, "r²SCAN": 4.6}, "relaxation_volume_with_the_Fermi_level_at_the_conduction_band_Å3": {"HSE06": -4.5, "DD-r²SCAN": -5.0, "r²SCAN": -4.1}, "slopes_of_the_formation_energy": {"meV_per_%_of_biaxial_strain": {"(0 0 1)": {"HSE06": -39, "DD-r²SCAN": -36, "r²SCAN": -37}, "(0 1 0)": {"HSE06": -50, "DD-r²SCAN": -47, "r²SCAN": -48}, "(1 0 0)": {"HSE06": -46, "DD-r²SCAN": -43, "r²SCAN": -43}}, "meV_per_%_of_strain_under_uniaxial_stress": {"[1 1 0]": {"HSE06": 12, "DD-r²SCAN": 15, "r²SCAN": 14}, "[1 -1 0]": {"HSE06": -44, "DD-r²SCAN": -45, "r²SCAN": -44}, "[1 0 -1]": {"HSE06": -27, "DD-r²SCAN": -27, "r²SCAN": -26}, "[1 0 1]": {"HSE06": -14, "DD-r²SCAN": -11, "r²SCAN": -12}, "[0 1 -1]": {"HSE06": 2, "DD-r²SCAN": 2, "r²SCAN": 1}, "[0 1 1]": {"HSE06": -39, "DD-r²SCAN": -36, "r²SCAN": -36}}}}], "levels": [{"transition": "(+1/-1)", "above_the_valence_band_eV": {"HSE06": 1.84, "DD-r²SCAN": 2.45, "r²SCAN": 0.98}, "growth_of_its_distance_from_the_valence_band_meV_per_GPa": {"HSE06": 1, "DD-r²SCAN": 1, "r²SCAN": 1}, "growth_of_its_distance_from_the_conduction_band_meV_per_GPa": {"HSE06": 28, "DD-r²SCAN": 28, "r²SCAN": 27}}, {"transition": "(-1/-2)", "notes": ["In r²SCAN it lies outside the gap."], "above_the_valence_band_eV": {"HSE06": 5.59, "DD-r²SCAN": 6.35, "r²SCAN": 4.78}, "growth_of_its_distance_from_the_valence_band_meV_per_GPa": {"HSE06": 24, "DD-r²SCAN": 23, "r²SCAN": 24}, "growth_of_its_distance_from_the_conduction_band_meV_per_GPa": {"HSE06": 5, "DD-r²SCAN": 6, "r²SCAN": 4}}], "agreement_of_the_methods": "Each of the defect's volumes and slopes has 3 methods. Of the 30 that aren't close to zero, they agree on every sign, and their range is a median 7% of the largest size. They agree on the order of the charges' volumes.", "series_in_HSE06": {"hydrostatic_pressure": {"volume_change_%": [-1.5, 0.0, 1.5], "pressure_GPa": [2.31, 0.0, -2.16], "band_gap_eV": [5.75, 5.685, 5.621], "charge_+1": {"change_in_formation_energy_meV": [9, 0, -8], "the_same_at_the_conduction_band_meV": [74, 0, -73], "mean_distance_from_Zr_to_its_7_nearest_O_Å": [2.137, 2.145, 2.153], "mean_distance_from_O_to_its_1_nearest_O_Å": [1.442, 1.443, 1.444]}, "charge_-1": {"change_in_formation_energy_meV": [13, 0, -15], "mean_distance_from_Zr_to_its_6_nearest_O_Å": [2.158, 2.163, 2.167], "mean_distance_from_O_to_its_1_nearest_Zr_Å": [2.051, 2.049, 2.044]}, "charge_-2": {"change_in_formation_energy_meV": [65, 0, -68], "mean_distance_from_Zr_to_its_6_nearest_O_Å": [2.154, 2.158, 2.162], "mean_distance_from_O_to_its_1_nearest_Zr_Å": [2.055, 2.054, 2.05]}, "(+1/-1)_above_the_valence_band_eV": [1.839, 1.838, 1.834], "(-1/-2)_above_the_valence_band_eV": [5.64, 5.588, 5.535]}, "biaxial_strain_on_(0 0 1)_unless_another_is_named": {"strain_%": [-2.0, -1.0, 0.0, 1.0, 2.0], "stress_GPa": [-4.82, -2.34, 0.0, 2.22, 4.31], "volume_change_per_unit_strain": 1.02, "band_gap_eV": [5.732, 5.714, 5.685, 5.617, 5.537], "rise_of_the_valence_top_beyond_its_mean_slope_meV": [33, 13, 0, 23, 56], "charge_+1": {"plane": ["(0 1 0)", "(0 1 0)", null, "(0 0 1)", "(0 0 1)"], "change_in_formation_energy_meV": [-25, -15, 0, -22, -29], "the_same_at_the_conduction_band_meV": [22, 13, 0, -91, -177], "mean_distance_from_Zr_to_its_7_nearest_O_Å": [2.134, 2.139, 2.145, 2.15, 2.156], "mean_distance_from_O_to_its_1_nearest_O_Å": [1.445, 1.444, 1.443, 1.445, 1.448]}, "charge_-1": {"plane": ["(1 0 0)", "(1 0 0)", null, "(0 1 0)", "(0 1 0)"], "change_in_formation_energy_meV": [10, 0, 0, -30, -59], "mean_distance_from_Zr_to_its_6_nearest_O_Å": [2.156, 2.16, 2.163, 2.165, 2.164], "mean_distance_from_O_to_its_1_nearest_Zr_Å": [2.055, 2.053, 2.049, 2.047, 2.039]}, "charge_-2": {"plane": ["(0 0 1)", "(0 0 1)", null, "(0 1 0)", "(0 1 0)"], "change_in_formation_energy_meV": [53, 23, 0, -87, -178], "mean_distance_from_Zr_to_its_6_nearest_O_Å": [2.15, 2.154, 2.158, 2.159, 2.159], "mean_distance_from_O_to_its_1_nearest_Zr_Å": [2.054, 2.054, 2.054, 2.051, 2.045]}, "(+1/-1)_above_the_valence_band_eV": [1.855, 1.845, 1.838, 1.834, 1.822], "(-1/-2)_above_the_valence_band_eV": [5.631, 5.61, 5.588, 5.53, 5.469]}, "uniaxial_stress_along_[1 1 0]_unless_another_is_named": {"strain_%": [-1.0, 0.0, 1.0], "stress_GPa": [-1.86, 0.0, 1.8], "volume_change_per_unit_strain": 0.41, "band_gap_eV": [5.696, 5.685, 5.658], "rise_of_the_valence_top_beyond_its_mean_slope_meV": [5, 0, 8], "charge_+1": {"direction": ["[0 1 1]", null, "[1 1 0]"], "change_in_formation_energy_meV": [-36, 0, -53], "the_same_at_the_conduction_band_meV": [-26, 0, -80], "mean_distance_from_Zr_to_its_7_nearest_O_Å": [2.143, 2.145, 2.147], "mean_distance_from_O_to_its_1_nearest_O_Å": [1.443, 1.443, 1.445]}, "charge_-1": {"direction": ["[0 1 1]", null, "[0 1 -1]"], "change_in_formation_energy_meV": [-28, 0, -37], "mean_distance_from_Zr_to_its_6_nearest_O_Å": [2.158, 2.163, 2.16], "mean_distance_from_O_to_its_1_nearest_Zr_Å": [2.049, 2.049, 2.044]}, "charge_-2": {"direction": ["[1 1 0]", null, "[1 -1 0]"], "change_in_formation_energy_meV": [-23, 0, -59], "mean_distance_from_Zr_to_its_6_nearest_O_Å": [2.159, 2.158, 2.162], "mean_distance_from_O_to_its_1_nearest_Zr_Å": [2.053, 2.054, 2.052]}, "(+1/-1)_above_the_valence_band_eV": [1.842, 1.838, 1.846], "(-1/-2)_above_the_valence_band_eV": [5.593, 5.588, 5.565]}}, "run_times": ["HSE06 relaxation and search for lower states of the perfect supercell, in the DFT code (160 atoms): 39 s on one H200.", "HSE06 relaxation and search for lower states, in the DFT code, 3 runs (161 atoms): 40 to 48 s each on one H100.", "HSE06 relaxations and searches for lower states under strain of the perfect supercell, in the DFT code, 6 runs (160 atoms): 62 to 134 s each on one H200.", "HSE06 relaxations and searches for lower states under strain of the perfect supercell, in the DFT code, 2 runs (160 atoms): 76 to 123 s each on one H100.", "HSE06 relaxations and searches for lower states under strain, in the DFT code, 3 runs (161 atoms): 245 to 285 s each on one H100.", "DD-r²SCAN relaxation and search for lower states of the perfect supercell, in the DFT code (160 atoms): 51 s on one H200.", "DD-r²SCAN relaxation and search for lower states, in the DFT code, 3 runs (161 atoms): 57 to 72 s each on one H100.", "r²SCAN relaxation and search for lower states of the perfect supercell, in the DFT code (160 atoms): 117 s on 16 vCPUs (AMD EPYC).", "r²SCAN relaxation and search for lower states, in the DFT code, 3 runs (161 atoms): 282 to 670 s each on 16 vCPUs (AMD EPYC 9755, Intel Xeon Platinum 8488C)."]}